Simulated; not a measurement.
{"series": "Wet etching by H₂O₂ with F⁻, as an oxidant, with 3 further water molecules: Si–H, with OH or F on the centre", "what_changes": "the number of F groups on the centre", "about": "These values are gathered from the members' own records, and the series may have further members that aren't given here. A pair of members is compared in the methods that have both. The methods disagree on it if two put it in opposite orders, each by more than any stated margin, and it's otherwise too close to tell if one is within that margin. Signs are counted likewise. A percentage is null where the mean size is within the margin. Agreement between methods doesn't show that they're right.", "quantities": [{"quantity": "the free-energy barrier at 25 °C, in kJ/mol, as the largest rise from the separate reactants, their complex or an intermediate", "methods_and_checks": ["Each cluster is a free molecule, whose name gives the bond that breaks after a dash, or as atoms 1 and 2 of its SMILES, and one step's rate isn't a film's etch rate. The functionals' values are def2-TZVPD single points by PySCF 2.15.1, in SMD water unless another continuum is named, on B3LYP-D4's structures, which a learned potential proposed, and with B3LYP-D4's vibrations. Any CCSD(T) is Psi4 1.11's DLPNO, with MP2's correction to the basis limit and ωB97M-V's solvation. The separate reactants are the cluster alone, and the etchant with its waters, each at 1 mol/L but for water, which is pure. Every method's barrier is along the path whose top is the lowest found by ωB97M-V, though it may start from a minimum beside that path, and every method's highest free energy is on that same path, which needn't be the lowest by the other methods. These calculations missed their check against measurements. ωB97M-V's barriers are 13 kJ/mol (17%) off on average for molecules in water, and order 49 of 53 clearly different pairs rightly, but its differences are about as far off as the measured ones are large. Against films' etch rates it's 27 kJ/mol (30%) off for Si, Ge and their compounds, and 44 (54%) too low for metals' oxides. It orders only 24 of 35 clear pairs of films rightly, and wrongly makes nitride faster than silica in dilute HF, and Ge slower than Si in H₂O₂.", "In our oxidations by peroxides, ωB97M-V is on average 14 kJ/mol (about 12% of the barrier) above CCSD(T) at 100 highest saddles whose O–O is over 1.7 Å, by up to 49, but on average level with it at 292 shorter ones. So a barrier with a long O–O is probably too high, and its choice between two mechanisms with unlike O–O lengths is unreliable.", "The products' complex is the lowest oxidised form that was found, which may lie further steps beyond the last saddle.", "The etchant's parts start together, and the cost of bringing them together from a dilute bath is left out."], "members": [{"member": "Si(OH)₃–H", "note": "Oxidation in several steps. Its zero leaves out the coming together of F⁻ and H₂O₂ from a dilute bath, whose free energy is −6 kJ/mol by ωB97M-V at 1 mol/L, from three waters round each.", "ωB97M-V": 119.9, "PBE0-D3(BJ)": 96.8, "r²SCAN-D4": 74.1, "LC-ωPBE-D3(BJ)": 142.4, "CCSD(T)": 108.9, "ωB97M-V in C-PCM": 103.4}, {"member": "SiF₃–H", "note": "Oxidation in several steps. Its zero leaves out the coming together of F⁻ and H₂O₂ from a dilute bath, whose free energy is −6 kJ/mol by ωB97M-V at 1 mol/L, from three waters round each.", "ωB97M-V": 75.4, "PBE0-D3(BJ)": 66.2, "r²SCAN-D4": 56.2, "LC-ωPBE-D3(BJ)": 92.1, "CCSD(T)": 81.8, "ωB97M-V in C-PCM": 73.6}], "agreement": {"margin": 4.0, "all methods": {"on_each_member's_sign": {"agree": 2, "disagree": 0}, "on_each_pair's_order": {"agree": 1, "disagree": 0}}, "PBE0-D3(BJ) against ωB97M-V": {"on_each_member's_sign": {"agree": 2, "disagree": 0}, "on_each_pair's_order": {"agree": 1, "disagree": 0}, "mean_difference": -16.2, "mean_absolute_difference_as_percent_of_the_mean_size": 16.5, "mean_absolute_difference_in_changes_between_members_as_percent_of_their_mean_size": 31.2}, "r²SCAN-D4 against ωB97M-V": {"on_each_member's_sign": {"agree": 2, "disagree": 0}, "on_each_pair's_order": {"agree": 1, "disagree": 0}, "mean_difference": -32.5, "mean_absolute_difference_as_percent_of_the_mean_size": 33.3, "mean_absolute_difference_in_changes_between_members_as_percent_of_their_mean_size": 59.8}, "LC-ωPBE-D3(BJ) against ωB97M-V": {"on_each_member's_sign": {"agree": 2, "disagree": 0}, "on_each_pair's_order": {"agree": 1, "disagree": 0}, "mean_difference": 19.6, "mean_absolute_difference_as_percent_of_the_mean_size": 20.1, "mean_absolute_difference_in_changes_between_members_as_percent_of_their_mean_size": 13.0}, "CCSD(T) against ωB97M-V": {"on_each_member's_sign": {"agree": 2, "disagree": 0}, "on_each_pair's_order": {"agree": 1, "disagree": 0}, "mean_difference": -2.3, "mean_absolute_difference_as_percent_of_the_mean_size": 8.9, "mean_absolute_difference_in_changes_between_members_as_percent_of_their_mean_size": 39.1}, "ωB97M-V in C-PCM against ωB97M-V": {"on_each_member's_sign": {"agree": 2, "disagree": 0}, "on_each_pair's_order": {"agree": 1, "disagree": 0}, "mean_difference": -9.15, "mean_absolute_difference_as_percent_of_the_mean_size": 9.4, "mean_absolute_difference_in_changes_between_members_as_percent_of_their_mean_size": 33.0}}}, {"quantity": "the path's highest free energy above the separate reactants at 25 °C, in kJ/mol", "methods_and_checks": ["Each cluster is a free molecule, whose name gives the bond that breaks after a dash, or as atoms 1 and 2 of its SMILES, and one step's rate isn't a film's etch rate. The functionals' values are def2-TZVPD single points by PySCF 2.15.1, in SMD water unless another continuum is named, on B3LYP-D4's structures, which a learned potential proposed, and with B3LYP-D4's vibrations. Any CCSD(T) is Psi4 1.11's DLPNO, with MP2's correction to the basis limit and ωB97M-V's solvation. The separate reactants are the cluster alone, and the etchant with its waters, each at 1 mol/L but for water, which is pure. Every method's barrier is along the path whose top is the lowest found by ωB97M-V, though it may start from a minimum beside that path, and every method's highest free energy is on that same path, which needn't be the lowest by the other methods. These calculations missed their check against measurements. ωB97M-V's barriers are 13 kJ/mol (17%) off on average for molecules in water, and order 49 of 53 clearly different pairs rightly, but its differences are about as far off as the measured ones are large. Against films' etch rates it's 27 kJ/mol (30%) off for Si, Ge and their compounds, and 44 (54%) too low for metals' oxides. It orders only 24 of 35 clear pairs of films rightly, and wrongly makes nitride faster than silica in dilute HF, and Ge slower than Si in H₂O₂.", "In our oxidations by peroxides, ωB97M-V is on average 14 kJ/mol (about 12% of the barrier) above CCSD(T) at 100 highest saddles whose O–O is over 1.7 Å, by up to 49, but on average level with it at 292 shorter ones. So a barrier with a long O–O is probably too high, and its choice between two mechanisms with unlike O–O lengths is unreliable.", "The products' complex is the lowest oxidised form that was found, which may lie further steps beyond the last saddle.", "The etchant's parts start together, and the cost of bringing them together from a dilute bath is left out."], "members": [{"member": "Si(OH)₃–H", "ωB97M-V": 119.9, "PBE0-D3(BJ)": 96.8, "r²SCAN-D4": 74.1, "LC-ωPBE-D3(BJ)": 142.4, "CCSD(T)": 108.9, "ωB97M-V in C-PCM": 103.4}, {"member": "SiF₃–H", "ωB97M-V": 55.2, "PBE0-D3(BJ)": 49.2, "r²SCAN-D4": 34.6, "LC-ωPBE-D3(BJ)": 78.8, "CCSD(T)": 66.0, "ωB97M-V in C-PCM": 49.6}], "agreement": {"margin": 4.0, "all methods": {"on_each_member's_sign": {"agree": 2, "disagree": 0}, "on_each_pair's_order": {"agree": 1, "disagree": 0}}, "PBE0-D3(BJ) against ωB97M-V": {"on_each_member's_sign": {"agree": 2, "disagree": 0}, "on_each_pair's_order": {"agree": 1, "disagree": 0}, "mean_difference": -14.6, "mean_absolute_difference_as_percent_of_the_mean_size": 16.6, "mean_absolute_difference_in_changes_between_members_as_percent_of_their_mean_size": 26.4}, "r²SCAN-D4 against ωB97M-V": {"on_each_member's_sign": {"agree": 2, "disagree": 0}, "on_each_pair's_order": {"agree": 1, "disagree": 0}, "mean_difference": -33.2, "mean_absolute_difference_as_percent_of_the_mean_size": 37.9, "mean_absolute_difference_in_changes_between_members_as_percent_of_their_mean_size": 38.9}, "LC-ωPBE-D3(BJ) against ωB97M-V": {"on_each_member's_sign": {"agree": 2, "disagree": 0}, "on_each_pair's_order": {"agree": 1, "disagree": 0}, "mean_difference": 23.0, "mean_absolute_difference_as_percent_of_the_mean_size": 26.3, "mean_absolute_difference_in_changes_between_members_as_percent_of_their_mean_size": 1.7}, "CCSD(T) against ωB97M-V": {"on_each_member's_sign": {"agree": 2, "disagree": 0}, "on_each_pair's_order": {"agree": 1, "disagree": 0}, "mean_difference": -0.1, "mean_absolute_difference_as_percent_of_the_mean_size": 12.5, "mean_absolute_difference_in_changes_between_members_as_percent_of_their_mean_size": 33.7}, "ωB97M-V in C-PCM against ωB97M-V": {"on_each_member's_sign": {"agree": 2, "disagree": 0}, "on_each_pair's_order": {"agree": 1, "disagree": 0}, "mean_difference": -11.1, "mean_absolute_difference_as_percent_of_the_mean_size": 12.6, "mean_absolute_difference_in_changes_between_members_as_percent_of_their_mean_size": 16.8}}}]}